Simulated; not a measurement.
{"formula": "Li2ReH9", "space_group": "Cm", "property": "Bader charges", "method": {"name": "r²SCAN, with Bader's analysis of the density", "program": "our DFT code", "known_error": "In our tests on over 100 crystals, our DFT code's and VASP's mean charges of an element differed by 0.01 e in the median, and by about 0.3 e at most, in perchlorates, where our DFT code's match a calculation with all the electrons."}, "notes": ["Sites are numbered by element in the order of the structure's list, and are given only where an element's atoms differ by 0.05 e or more.", "A Bader charge is not an oxidation state: in a salt it's usually smaller, and in an alloy it also counts how the atoms share the space.", "Our own script averages the atoms' charges, and gives any maximum of the density on a bond between two like atoms of a non-metal or metalloid to those atoms.", "The values leave out spin–orbit coupling.", "The remaining notes are on the crystal's structure and ground state.", "The gap in r²SCAN is typically 20 to 30% too narrow, by our tests.", "With spin–orbit coupling a gap in r²SCAN is usually too narrow, so it needn't be nearer the real one than the gap without."], "caution": "The crystal's structure or ground state is in some doubt; see the notes after the results.", "structure": {"cell": {"a": 8.562, "b": 13.771, "c": 5.004, "beta": 95.92}, "sites": [["Li", "2a", 0, 0, 0], ["Li", "2a", 0.3227, 0, 0.4579], ["Li", "4b", 0.0694, 0.2846, 0.8507], ["Li", "4b", 0.2686, 0.3656, 0.3695], ["Re", "2a", 0.6459, 0, 0.8486], ["Re", "4b", 0.1237, 0.1711, 0.3602], ["H", "2a", 0.4517, 0, 0.8373], ["H", "2a", 0.7816, 0, 0.6224], ["H", "2a", 0.7811, 0, 0.1213], ["H", "4b", 0.0683, 0.4248, 0.6016], ["H", "4b", 0.0739, 0.4247, 0.0731], ["H", "4b", 0.0541, 0.2839, 0.3341], ["H", "4b", 0.1674, 0.0946, 0.6208], ["H", "4b", 0.1754, 0.0881, 0.1357], ["H", "4b", 0.2237, 0.2388, 0.6041], ["H", "4b", 0.2254, 0.232, 0.14], ["H", "4b", 0.2492, 0.3965, 0.8629], ["H", "4b", 0.3143, 0.1481, 0.3979], ["H", "4b", 0.4864, 0.3174, 0.0919], ["H", "4b", 0.486, 0.3104, 0.5751], ["H", "4b", 0.4981, 0.4215, 0.356]], "relaxed_in": "r²SCAN", "starting_structure": "a guess, made by putting other elements into another crystal's structure, and relaxing or resizing it with learned potentials"}, "values": {"mean_charges_e": {"Li": 0.91, "Re": 1.17, "H": -0.33}, "charges_of_unlike_sites_e": {"H1": -0.24, "H2": -0.37, "H3": -0.4, "H4": -0.36, "H5": -0.33, "H6": -0.28, "H7": -0.32, "H8": -0.36, "H9": -0.38, "H10": -0.37, "H11": -0.3, "H12": -0.24, "H13": -0.36, "H14": -0.38, "H15": -0.32}, "mean_basin_volumes_Å3": {"Li": 3.9, "Re": 13.5, "H": 8.5}}, "ground_state": {"method": "r²SCAN", "program": "our DFT code", "energy_above_hull_meV_per_atom": 0, "magnetic_order": "none"}, "notes_on_the_results": {"notes": ["The remaining notes are on the crystal's structure and ground state.", "The crystal's relaxation moved far from the starting structure."]}, "run_times": {"this_property": ["Our DFT code, r²SCAN single point with Bader charges (36 atoms, 144 k-points): 17 s on 16 vCPUs (Intel Xeon)."]}}